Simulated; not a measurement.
{"reaction": "CoCp(CO)2 + SiCl(OSiH3)3 → CoCl(CO)2 + Si(OSiH3)3(cyclo[CHCHCHCHCH])", "site": "SiCl(OSiH3)3 stands for a chloride. The surface is silica.", "what": "Exchange. It breaks Co–C and Si–Cl, and makes Co–Cl and Si–C.", "abbreviations": {"Cp": "cyclopentadienyl, C5H5"}, "about": "In area-selective deposition, unwanted growth often starts at a few sites or flaws of the surface that should stay bare. This is one first reaction at such a site, of a precursor, a fragment of one, an inhibitor, a co-reactant or a by-product. The second reactant is a small molecule that stands for one site of a surface, and its other groups only cap the bonds that would go on into the solid. It's free in the gas, so it lacks the solid's stiffness, crowding and neighbouring sites, and a cap that bends round and binds can set a value or a trend. Each molecule is taken as a monomer, though some dimerise, as many of Al's do. The entropies and rates are those of two free molecules, so they don't give a chance of sticking to a surface. The reaction was listed by rule, so the same pair may react faster in another way, and its molecules may never have been made. A complex may be held by a cap, and needn't be the lowest. Formulas show which atoms were joined at the start, and no multiple bonds.", "method": {"program": "PySCF 2.15.1, in Gaussian basis sets with density fitting. Elements beyond Kr have scalar-relativistic core potentials, and lighter ones no relativity.", "search": "The learned potential OrbMol-v2 searched each molecule's shapes, conformers and spins. It sought the path from random guesses with the bonds half made, and by drawing the free molecules together, and followed each saddle down on both sides. Isomers of one complex are taken to interconvert freely.", "structures": "The lowest few forms of each molecule and the lowest path's saddles were relaxed in ωB97X-D3(BJ), in def2-TZVP with def2-SVP on C and H. So were that path's intermediates, and the reactants' complex and the deepest one where the potential binds them by over 34 kJ/mol, in one whole spin. That functional also gave the harmonic vibrations (by finite differences), the dipoles, the Mayer bond orders and the Hirshfeld charges, whose free atoms are spherical, spin-restricted Hartree–Fock ones.", "energies": "Single points on those structures in def2-TZVPD, with no counterpoise correction. ωB97M-V is the main method, and each molecule has the spin that is lowest in it. Open shells are unrestricted, and so is a singlet saddle, pair's complex or molecule with a partly filled d shell, where ωB97X-D3(BJ) finds that lower. Those states were tested for stability only in that functional, from which the others start. The d⁰ molecules of Cr, Ru and Os were tested too, unless a doubt says otherwise, but are taken as open shells only where all four functionals prefer that by 8 kJ/mol or more, since exact exchange favours it. Other singlet molecules are restricted and untested. r²SCAN has no exact exchange, and usually puts barriers too low. Spin–orbit coupling is left out, but for the levels of free O, OH and halogen atoms, which are from separate first-order PBE0 runs in our DFT code.", "thermal_terms": "Ideal gases at 1 bar, of rigid rotors with unscaled harmonic vibrations, each in one conformer. The entropy of modes under about 100 cm⁻¹ is damped by Grimme's formula. All the methods share these terms.", "rates": "Transition-state theory from the free reactants over each saddle, with Eckart's tunnelling. That is in series with their meeting, as hard spheres 5 Å across, and with the products' parting, by detailed balance with such a meeting (or for a single product, with its falling apart at kT/h). They're forward rates, in the limit of high pressure, with any complex in a steady state. An error of 10 kJ/mol changes one eightfold at 300 °C. The shared entropies' error can be tenfold too, and isn't in the spread."}, "known_errors": ["Against measurements on small molecules, ωB97M-V missed three of our five marks. Its reaction enthalpies are off by 7 kJ/mol on average (8%) in 27 cases with no transition metal, which passed, and by 20 (24%) in 14 with one, which missed. Its 16 rates of abstraction are off threefold on average, which passed. Its 12 other rates are off twentyfold, and their changes between like cases by 106%, which missed. The worst are its only two of transition metals: Ti(NMe2)4 with NH3 is ten million times too slow, for no known reason, and Fe(CO)4 with H2, which changes spin, 20,000 times too fast. Its 20 activation energies are off by 7 kJ/mol (42%), which missed. In that order CCSD(T), which lacks that Ti case, is off by 6%, 16%, elevenfold, eightfold and 21%. Four more cases have no calculated rate. Nearly all the rates are of silanes and germanes, and none is of Mo, W, Ru, Rh or Ir, nor of an exchange between centres, a silylation, an addition to an oxo or a transfer of O.", "In 47 random cases with a rate, most of them small, a separate search from other random starts gave one over ten times higher in 1 (2%), by 300,000 times, and over ten times lower in 2.", "DFT refines only the potential's lowest saddle for a stage, unless that fails. ", "No site's model was checked against a measurement on a surface. So a small difference between two sites may be chance."], "molecules": {"CoCp(CO)2": {"spin": "singlet", "reacting_bonds": ["Co–C 2.06 Å, order 0.51; summed over that group's 5 donor atoms, 2.08"], "charges_e": ["Co -0.00"], "dipole_D": 2.05, "symmetry_number": 1}, "SiCl(OSiH3)3": {"spin": "singlet", "reacting_bonds": ["Si–Cl 2.06 Å, order 1.12"], "charges_e": ["Si +0.57"], "dipole_D": 0.12, "symmetry_number": 3}, "CoCl(CO)2": {"spin": "triplet", "reacting_bonds": ["Co–Cl 2.14 Å, order 0.91"], "charges_e": ["Co +0.17"], "dipole_D": 4.57, "symmetry_number": 2}, "Si(OSiH3)3(cyclo[CHCHCHCHCH])": {"spin": "singlet", "reacting_bonds": ["Si–C 1.87 Å, order 0.98"], "charges_e": ["Si +0.56"], "dipole_D": 0.71, "symmetry_number": 1}}, "reaction_enthalpy_at_298_K_kJ_mol": {"ωB97M-V": 92.0, "PW6B95-D3(BJ)": 104.8, "PBE0-D3(BJ)": 101.2, "r²SCAN-D4": 158.5, "range": "66.5 kJ/mol, 58% of their mean size", "signs": "agree"}, "of_which_zero_point_kJ_mol": -8.3, "reaction_entropy_at_298_K_J_mol_K": 20.4, "ωB97M-V_reaction_free_energy_at_1_bar_kJ_mol": {"100 °C": 84.3, "200 °C": 81.8, "300 °C": 79.2, "400 °C": 76.5}, "paths": [{"whole_spin": "singlet", "tries": 248, "path": "The lowest found. A lower one may exist.", "stages": [{"imaginary_mode_cm-1": "72i", "enthalpy_over_the_free_reactants_at_298_K_kJ_mol": {"ωB97M-V": 165.2, "PW6B95-D3(BJ)": 161.7, "PBE0-D3(BJ)": 174.2, "r²SCAN-D4": 183.5, "range": "21.8 kJ/mol, 13% of their mean size", "signs": "agree"}, "of_which_zero_point_kJ_mol": 3.9, "entropy_at_298_K_J_mol_K": -246.7, "parting": ["Co–C 2.07 Å, order 0.57; summed over that group's 5 donor atoms, 2.12", "Si–Cl 2.75 Å, order 0.34"], "forming": ["Co–Cl 3.19 Å, order 0.09", "Si–C 1.98 Å, order 0.79"], "charge_on_the_first_reactants_atoms_e": 0.49, "structure_Å": "Co 0.00 0.00 0.00; C -1.99 0.58 0.05; H -2.69 0.36 0.85; C -1.85 -0.26 -1.18; H -2.78 -0.37 -1.78; C -0.76 0.44 -1.90; H -0.32 0.07 -2.83; C -0.41 1.63 -1.25; H 0.34 2.34 -1.59; C -1.18 1.72 -0.04; H -1.11 2.51 0.70; C 0.19 -0.45 1.72; O 0.28 -0.72 2.82; C 1.73 -0.38 -0.41; O 2.84 -0.49 -0.63; Si -3.60 -2.66 1.62; H -5.02 -2.37 1.91; H -2.77 -2.01 2.67; H -3.37 -4.13 1.66; O -3.25 -2.01 0.15; Si -1.87 -2.19 -0.76; Cl 0.50 -2.32 -2.14; O -2.39 -3.03 -2.03; Si -1.88 -3.80 -3.40; H -0.86 -4.84 -3.12; H -1.43 -2.84 -4.43; H -3.10 -4.47 -3.91; O -0.93 -2.91 0.36; Si 0.41 -3.89 0.44; H 1.65 -3.09 0.55; H 0.46 -4.90 -0.62; H 0.23 -4.58 1.75"}], "lowest_complexes_found": [{"what": "the products' complex", "enthalpy_over_the_free_reactants_at_298_K_kJ_mol": {"ωB97M-V": 97.8, "PW6B95-D3(BJ)": 106.2, "PBE0-D3(BJ)": 104.1, "r²SCAN-D4": 104.1, "range": "8.4 kJ/mol, 8% of their mean size", "signs": "agree"}, "entropy_at_298_K_J_mol_K": -221.0, "parting": ["Co–C 2.01 Å, order 0.52; summed over that group's 5 donor atoms, 2.52", "Si–Cl 3.12 Å, order 0.10"], "forming": ["Co–Cl 2.27 Å, order 0.72", "Si–C 1.88 Å, order 0.98"], "charge_on_the_first_reactants_atoms_e": 0.32}]}, {"whole_spin": "triplet", "tries": 296, "path": "The lowest found. A lower one may exist.", "stages": [{"imaginary_mode_cm-1": "88i", "enthalpy_over_the_free_reactants_at_298_K_kJ_mol": {"ωB97M-V": 119.3, "PW6B95-D3(BJ)": 118.0, "PBE0-D3(BJ)": 133.7, "r²SCAN-D4": 176.1, "range": "58.1 kJ/mol, 42% of their mean size", "signs": "agree"}, "of_which_zero_point_kJ_mol": -3.6, "entropy_at_298_K_J_mol_K": -211.8, "parting": ["Co–C 2.17 Å, order 0.33; summed over that group's 5 donor atoms, 1.33", "Si–Cl 2.60 Å, order 0.34"], "forming": ["Co–Cl 2.39 Å, order 0.53", "Si–C 2.28 Å, order 0.42"], "other_bonds_between_the_two": ["Co–Si 2.46 Å, order 0.37"], "charge_on_the_first_reactants_atoms_e": 0.36, "spin_on_them": 2.0, "structure_Å": "Co 0.00 0.00 0.00; C -0.19 -1.63 1.69; H 0.65 -1.94 2.32; C -0.49 -2.11 0.43; H 0.04 -2.88 -0.13; C -1.67 -1.39 -0.08; H -2.38 -1.89 -0.74; C -2.12 -0.55 1.03; H -2.97 0.13 0.99; C -1.22 -0.66 2.07; H -1.25 -0.11 3.01; C 1.04 1.31 1.13; O 1.54 2.11 1.75; C 1.45 -0.41 -1.17; O 2.35 -0.74 -1.77; Si -3.94 1.10 -2.39; H -5.12 0.59 -3.14; H -3.37 2.27 -3.09; H -4.37 1.47 -1.02; O -2.87 -0.15 -2.33; Si -1.28 -0.37 -2.07; Cl -1.21 1.90 -0.80; O -0.42 0.46 -3.20; Si 0.23 1.93 -3.55; H -0.78 3.00 -3.65; H 0.88 1.76 -4.88; H 1.29 2.28 -2.57; O -0.90 -1.90 -2.58; Si -0.35 -2.35 -4.07; H 1.07 -1.95 -4.25; H -1.17 -1.77 -5.16; H -0.43 -3.83 -4.13"}]}], "rates": {"whole_spin": "triplet", "°C": [100, 200, 300, 400], "log10_rate_constant_cm3_per_molecule_and_s": {"ωB97M-V": [-34.1, -30.3, -27.7, -25.9], "PW6B95-D3(BJ)": [-33.9, -30.1, -27.6, -25.8], "PBE0-D3(BJ)": [-36.1, -31.9, -29.0, -27.0], "r²SCAN-D4": [-42.0, -36.5, -32.9, -30.3], "range": [8.1, 6.4, 5.3, 4.5]}, "ωB97M-V_log10_chance_per_collision": [-24.4, -20.7, -18.1, -16.3], "ωB97M-V_limited_at_300_°C_by": "a saddle", "ωB97M-V_tunnelling_factor_at_the_highest_saddle": [1.0, 1.0, 1.0, 1.0]}, "doubts": ["Some of these results are doubtful; see the notes after them."], "notes_on_the_results": {"doubts": ["The rate is the triplet path's, which the reactants in their lowest spins can reach only by a change of spin. That crossing wasn't calculated, and can make it far slower.", "The singlet path, which the reactants enter with no crossing, gives a log10 rate constant of -33.7 at 300 °C in ωB97M-V, which is what would remain if they never crossed on the way in."]}, "run_times": ["search over shapes, conformers and spins, with the learned potential OrbMol-v2, 3 runs (6 to 17 atoms): 17 to 104 s each on 4 vCPUs (AMD EPYC, Intel Xeon).", "ωB97X-D3(BJ) relaxations and vibrations, and single points in four functionals, in PySCF (15 atoms): 2,814 s on 8 vCPUs (AMD EPYC).", "ωB97X-D3(BJ) relaxations and vibrations, and single points in four functionals, in PySCF, 3 runs (6 to 26 atoms): 846 to 2,479 s each on 16 vCPUs (AMD EPYC, Intel Xeon).", "search over shapes, conformers and spins, with the learned potential OrbMol-v2 (26 atoms): 172 s on 16 vCPUs (AMD EPYC).", "search for a reaction's path, with the learned potential OrbMol-v2, 4 runs (32 atoms): 2,199 to 2,821 s each on 16 vCPUs (AMD EPYC).", "ωB97X-D3(BJ) saddle search and vibrations, and single points in four functionals, in PySCF, 2 runs (32 atoms): 8,041 to 13,447 s each on 32 vCPUs (AMD EPYC).", "ωB97X-D3(BJ) relaxation of a complex, its vibrations, and single points in four functionals, in PySCF (32 atoms): 12,614 s on 32 vCPUs (AMD EPYC)."]}